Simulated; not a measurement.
{"property": "migration barrier, by several methods", "host": "MgO", "host_structure": "rock-salt", "defect": "vacancy of Mg", "charge": -2, "unpaired_electrons": 0, "definition": "One hop of an atom of Mg into the fully charged vacancy, over the shortest distance between two sites of that element (in r²SCAN's perfect crystal, 2.97 Å), counted from the lower of its two ends. It had one elastic band, and no other path or form was sought, so it needn't be the barrier to long-range diffusion. That charge needn't be the stable one.", "in_every_method": "The structures are r²SCAN's, in fixed supercells on the host's r²SCAN lattice, and the other methods' values are at those. A method shares the doubts of those that it builds on. There is no zero-point, thermal or spin–orbit term, and the two functionals have no added dispersion term. The supercells have no spin polarisation. A charged cell has a uniform background, and no correction, which would nearly cancel in a barrier.", "check_against_measurements": "The measured barriers were in cubic halides, LiH, MgO and SrTiO₃, and all but one were under 1 eV, so they say little of other oxides, nitrides or higher charges, whose errors may be several times as large.", "methods": [{"method": "r²SCAN", "program": "dft", "how": "Plane-wave PAW DFT at 520 eV, in 216 sites. The structures were relaxed with Γ alone, and the value is from single points with one mean-value k-point.", "known_error": "It missed 18 measured barriers of vacancies in simple salts and oxides by 0.10 eV on average (at worst 0.34 too low).", "barrier_eV": 2.07, "energies_of_the_band's_images_as_relaxed_eV": [0.0, 0.42, 1.52, 2.07, 1.52, 0.42, 0.0]}, {"method": "HSE06", "program": "dft", "how": "r²SCAN's value, plus the change from r²SCAN to HSE06 in self-consistent single points, in 64 sites at 520 eV with one mean-value k-point.", "known_error": "It missed 18 measured barriers of vacancies in simple salts and oxides by 0.12 eV on average (at worst 0.38 too low).", "barrier_eV": 2.02}, {"method": "RPA+ on r²SCAN's orbitals", "program": "dft", "how": "r²SCAN's value, plus the change from r²SCAN to exact exchange with random-phase correlation and a local short-range correction, evaluated once on r²SCAN's orbitals. That is for the whole cell of 64 sites at 500 eV, without the cores' correlation, at the one k-point (½, ½, 0).", "known_error": "It missed 18 measured barriers of vacancies in simple salts and oxides by 0.09 eV on average (at worst 0.33 too low). Another k-point moved its change by up to 0.24 eV in a test with a small gap, and by 0.03 or less in four others.", "barrier_eV": 2.07, "each_run_with_its_scf": ["5.7 minutes on 32 vCPUs, with 16 GiB", "6.2 minutes on 32 vCPUs, with 18 GiB"]}, {"method": "RPA+ on HSE06's orbitals", "program": "dft", "how": "HSE06's value, plus the change from HSE06 to exact exchange with random-phase correlation and a local short-range correction, evaluated once on HSE06's orbitals. That is for the whole cell of 64 sites at 500 eV, without the cores' correlation, at the one k-point (½, ½, 0).", "known_error": "It missed 18 measured barriers of vacancies in simple salts and oxides by 0.09 eV on average (at worst 0.34 too low). Other k-points moved its change by up to 0.05 eV in five hops in Si and Ge.", "barrier_eV": 2.06, "each_run_with_its_scf": ["8.1 minutes on 32 vCPUs, with 18 GiB", "7.0 minutes on 32 vCPUs, with 18 GiB"]}, {"method": "CCSD(T) embedded in RPA+", "program": "dft", "how": "The value in RPA+ on HSE06's orbitals, plus the change when coupled cluster with singles, doubles and perturbative triples replaces it for 64 electrons on and around 1 Mg and 7 O, in the same cell and at the same k-point. It keeps about 8 to 11 virtual natural orbitals for each occupied one, with an MP2 correction for more. The rest of the crystal stays in RPA+.", "known_error": "It missed 18 measured barriers of vacancies in simple salts and oxides by 0.09 eV on average (at worst 0.34 too low). A larger region or more virtual orbitals moved it by up to 0.03 eV in five simple closed-shell hops.", "barrier_eV": 2.08, "each_run_with_its_scf_and_rpa": ["29.3 minutes on 32 vCPUs, with 39 GiB", "31.0 minutes on 32 vCPUs, with 39 GiB"]}], "warnings_in_those_runs": {"correlation_precision": "With these settings, the correlated method runs partly below double precision."}, "structures": {"about": "r²SCAN's places in the smaller cell, in Å, of the atoms near the change, at the minimum and then at the saddle, where like atoms are paired by nearness. A star marks CCSD(T)'s region.", "unit_cell_ang": [[4.205, 0.0, 0.0], [0.0, 4.205, 0.0], [0.0, 0.0, 4.205]], "supercell_ang": [[8.409, 0.0, 0.0], [0.0, 8.409, 0.0], [0.0, 0.0, 8.409]], "atoms": ["Mg* 0.00 0.00 0.00 → 0.23 0.99 0.99", "O* 0.00 -0.18 2.04 → -0.01 -0.27 2.25", "O* 0.00 2.04 -0.18 → -0.01 2.25 -0.27", "O* -2.10 -0.06 -0.06 → -2.16 -0.02 -0.02", "O* 2.10 -0.06 -0.06 → 2.09 0.02 0.02", "O* 0.00 -0.08 -2.16 → 0.00 -0.06 -2.25", "O* 0.00 -2.16 -0.08 → 0.00 -2.25 -0.06", "O* 2.23 2.04 2.04 → 2.09 1.96 1.96", "Mg 2.04 0.00 2.04 → 2.18 -0.14 2.12", "Mg 2.04 2.04 0.00 → 2.18 2.12 -0.14", "O -2.23 2.04 2.04 → -2.16 2.00 2.00", "Mg -2.04 0.00 2.04 → -2.11 -0.08 2.06", "Mg -2.04 2.04 0.00 → -2.11 2.06 -0.08", "Mg 0.00 2.04 -2.16 → -0.01 2.03 -2.19", "Mg 0.00 -2.16 2.04 → -0.01 -2.19 2.03", "Mg 2.09 -0.04 -2.16 → 2.03 -0.04 -2.10", "Mg -2.09 -2.16 -0.04 → -2.04 -2.09 -0.04", "Mg 2.09 -2.16 -0.04 → 2.03 -2.10 -0.04", "Mg -2.09 -0.04 -2.16 → -2.04 -0.04 -2.09", "Mg 0.00 -2.16 -2.16 → -0.01 -2.11 -2.11"]}, "run_times": ["r²SCAN relaxation of the crystal, in the DFT code (8 atoms): 16 s on 16 vCPUs (AMD EPYC).", "r²SCAN relaxation, in the DFT code, 4 runs (63 to 215 atoms): 7 to 26 s each on 16 vCPUs (AMD EPYC).", "r²SCAN elastic band, in the DFT code, 2 runs (63 to 215 atoms): 23 to 80 s each on 32 vCPUs (AMD EPYC).", "r²SCAN single point, in the DFT code, 4 runs (63 to 215 atoms): 5 to 32 s each on 16 vCPUs (AMD EPYC).", "HSE06 single point, in the DFT code, 2 runs (63 atoms): 18 to 21 s each on 16 vCPUs (AMD EPYC).", "RPA+ single point on r²SCAN's orbitals, in the DFT code, 2 runs (63 atoms): 342 to 371 s each on 32 vCPUs (AMD EPYC).", "RPA+ single point on HSE06's orbitals, in the DFT code, 2 runs (63 atoms): 422 to 487 s each on 32 vCPUs (AMD EPYC).", "CCSD(T) within RPA+ single point on HSE06's orbitals, in the DFT code, 2 runs (63 atoms): 1,758 to 1,861 s each on 32 vCPUs (AMD EPYC)."]}